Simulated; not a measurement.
{"series": "Ta clusters on bare GaN(10-10)", "what_changes": "the number of atoms", "about": "These values are gathered from the members' own records, and the series may have further members that aren't given here. A pair of members is compared in the methods that have both. The methods disagree on it if two put it in opposite orders, each by more than any stated margin, and it's otherwise too close to tell if one is within that margin. Signs are counted likewise. A percentage is null where the mean size is within the margin. Agreement between methods doesn't show that they're right.", "quantities": [{"quantity": "heaped less flat, for the whole cluster (positive if flat is lower), in eV", "methods_and_checks": ["Slab DFT in our DFT code, on the lowest flat and heaped clusters that a search with learned potentials and DFT found. Each semilocal method relaxed those, and any hybrid's or VASP's values are single points. A positive binding is a gain. One that breaks or much stretches a bond of the slab counts as reacted, and is used only where no other was found, or where most clusters react. A cluster is heaped if an atom sits on top of others, or stands over 1.2 Å above one and clearly further from the slab, so an upright one counts. Any other is called flat, and can be tilted, puckered or even three-dimensional. Either may be a saddle. This method missed our own marks against measurements. In r²SCAN+rVV10, dimers' binding on metals had a median error of 47% (0.09 eV; always guessing the measured median gives 34%), too strong in 6 of 14, with the right sign in 10 of 11 changes over 0.1 eV. Lone atoms' binding, nearly all on metals, had a median error of 26% (0.53 eV; always guessing the measured median gives 15%), too strong in 21 of 26, with the right sign in 48 of 62 changes over 0.1 eV. Whether the flat cluster of six is the lower gave the observed wetting in 50 of 59 pairs, and wrongly said 'wets' in 9 and 'does not wet' in 0, while guessing that metals alone are wetted gets 50. No nitride, silica or passivated face was among these. The search can miss a form's lowest cluster, and the slab, its mesh or a sheet's cell can be too small. A search of twice the effort from another seed, on 25 random pairs whose surface mostly stays intact, ended over 0.1 eV lower for 8 of 129 structures and as much higher for 1 (by at most 1.2 eV, or 11% of that one's binding against free atoms). It found 6 forms that the first hadn't, and missed 3. With a denser mesh (and a metal one layer thicker) or a wider sheet, the binding per atom of 12 clusters of four against free atoms moved by at most 0.09 eV (2%). Heaped less flat moved by at most 0.11 eV (10% of its mean size), but for one case whose new search missed the lowest heap, by 2.0 eV."], "members": [{"member": "2 atoms", "note": "A reacted structure lies 0.6 eV lower in r²SCAN+rVV10. Its own record lists doubts.", "r²SCAN+rVV10": 2.92, "PBEsol": 3.16, "HSE06+D3(BJ)": 2.79}, {"member": "3 atoms", "note": "Its flat form's atoms differ in height by 1.1 Å, so that form isn't a level layer. A reacted structure lies 1.8 eV lower in r²SCAN+rVV10. Its own record lists doubts.", "r²SCAN+rVV10": 2.07, "PBEsol": 1.85, "rev-vdW-DF2": 1.92}, {"member": "4 atoms", "note": "Its flat form's atoms differ in height by 1.1 Å, so that form isn't a level layer. A reacted structure lies 1.9 eV lower in r²SCAN+rVV10. Its own record lists doubts.", "r²SCAN+rVV10": 2.05, "PBEsol": 1.71, "rev-vdW-DF2": 1.82, "HSE06+D3(BJ)": 2.16}, {"member": "5 atoms", "note": "A reacted structure lies 1.8 eV lower in r²SCAN+rVV10. Its own record lists doubts.", "r²SCAN+rVV10": 0.72, "PBEsol": 0.51, "rev-vdW-DF2": 0.55}, {"member": "6 atoms", "note": "Its flat form's atoms differ in height by 1.2 Å, so that form isn't a level layer. A reacted structure lies 1.4 eV lower in r²SCAN+rVV10. Its own record lists doubts.", "r²SCAN+rVV10": 0.7, "PBEsol": 0.54, "rev-vdW-DF2": 0.53, "HSE06+D3(BJ)": 0.8}], "agreement": {"margin": 0.05, "all methods": {"on_each_member's_sign": {"agree": 5, "disagree": 0}, "on_each_pair's_order": {"agree": 8, "disagree": 0, "too_close_to_tell": 2}}, "PBEsol against r²SCAN+rVV10": {"on_each_member's_sign": {"agree": 5, "disagree": 0}, "on_each_pair's_order": {"agree": 8, "disagree": 0, "too_close_to_tell": 2}, "mean_difference": -0.138, "mean_absolute_difference_as_percent_of_the_mean_size": 13.8, "mean_absolute_difference_in_changes_between_members_as_percent_of_their_mean_size": 21.1}, "rev-vdW-DF2 against r²SCAN+rVV10": {"on_each_member's_sign": {"agree": 4, "disagree": 0}, "on_each_pair's_order": {"agree": 4, "disagree": 0, "too_close_to_tell": 2}, "mean_difference": -0.18, "mean_absolute_difference_as_percent_of_the_mean_size": 13.0, "mean_absolute_difference_in_changes_between_members_as_percent_of_their_mean_size": 4.4}, "HSE06+D3(BJ) against r²SCAN+rVV10": {"on_each_member's_sign": {"agree": 3, "disagree": 0}, "on_each_pair's_order": {"agree": 3, "disagree": 0}, "mean_difference": 0.0267, "mean_absolute_difference_as_percent_of_the_mean_size": 6.0, "mean_absolute_difference_in_changes_between_members_as_percent_of_their_mean_size": 10.8}}}, {"quantity": "binding of the last atom, against a lone adatom, in eV", "methods_and_checks": ["Slab DFT in our DFT code, on the lowest flat and heaped clusters that a search with learned potentials and DFT found. Each semilocal method relaxed those, and any hybrid's or VASP's values are single points. A positive binding is a gain. One that breaks or much stretches a bond of the slab counts as reacted, and is used only where no other was found, or where most clusters react. A cluster is heaped if an atom sits on top of others, or stands over 1.2 Å above one and clearly further from the slab, so an upright one counts. Any other is called flat, and can be tilted, puckered or even three-dimensional. Either may be a saddle. This method missed our own marks against measurements. In r²SCAN+rVV10, dimers' binding on metals had a median error of 47% (0.09 eV; always guessing the measured median gives 34%), too strong in 6 of 14, with the right sign in 10 of 11 changes over 0.1 eV. Lone atoms' binding, nearly all on metals, had a median error of 26% (0.53 eV; always guessing the measured median gives 15%), too strong in 21 of 26, with the right sign in 48 of 62 changes over 0.1 eV. Whether the flat cluster of six is the lower gave the observed wetting in 50 of 59 pairs, and wrongly said 'wets' in 9 and 'does not wet' in 0, while guessing that metals alone are wetted gets 50. No nitride, silica or passivated face was among these. The search can miss a form's lowest cluster, and the slab, its mesh or a sheet's cell can be too small. A search of twice the effort from another seed, on 25 random pairs whose surface mostly stays intact, ended over 0.1 eV lower for 8 of 129 structures and as much higher for 1 (by at most 1.2 eV, or 11% of that one's binding against free atoms). It found 6 forms that the first hadn't, and missed 3. With a denser mesh (and a metal one layer thicker) or a wider sheet, the binding per atom of 12 clusters of four against free atoms moved by at most 0.09 eV (2%). Heaped less flat moved by at most 0.11 eV (10% of its mean size), but for one case whose new search missed the lowest heap, by 2.0 eV."], "members": [{"member": "2 atoms", "note": "A reacted structure lies 0.6 eV lower in r²SCAN+rVV10. Its own record lists doubts.", "r²SCAN+rVV10": -0.54, "PBEsol": -0.44, "rev-vdW-DF2": -0.75, "HSE06+D3(BJ)": -0.5}, {"member": "3 atoms", "note": "Its flat form's atoms differ in height by 1.1 Å, so that form isn't a level layer. A reacted structure lies 1.8 eV lower in r²SCAN+rVV10. Its own record lists doubts.", "r²SCAN+rVV10": 0.78, "PBEsol": 0.95, "rev-vdW-DF2": 0.69}, {"member": "4 atoms", "note": "Its flat form's atoms differ in height by 1.1 Å, so that form isn't a level layer. A reacted structure lies 1.9 eV lower in r²SCAN+rVV10. Its own record lists doubts.", "r²SCAN+rVV10": 1.24, "PBEsol": 1.34, "rev-vdW-DF2": 1.09}, {"member": "5 atoms", "note": "A reacted structure lies 1.8 eV lower in r²SCAN+rVV10. Its own record lists doubts.", "r²SCAN+rVV10": 0.46, "PBEsol": 0.65, "rev-vdW-DF2": 0.42}, {"member": "6 atoms", "note": "Its flat form's atoms differ in height by 1.2 Å, so that form isn't a level layer. A reacted structure lies 1.4 eV lower in r²SCAN+rVV10. Its own record lists doubts.", "r²SCAN+rVV10": 0.53, "PBEsol": 0.84, "rev-vdW-DF2": 0.46}], "agreement": {"margin": 0.05, "all methods": {"on_each_member's_sign": {"agree": 5, "disagree": 0}, "on_each_pair's_order": {"agree": 9, "disagree": 0, "too_close_to_tell": 1}}, "PBEsol against r²SCAN+rVV10": {"on_each_member's_sign": {"agree": 5, "disagree": 0}, "on_each_pair's_order": {"agree": 10, "disagree": 0}, "mean_difference": 0.174, "mean_absolute_difference_as_percent_of_the_mean_size": 24.5, "mean_absolute_difference_in_changes_between_members_as_percent_of_their_mean_size": 13.1}, "rev-vdW-DF2 against r²SCAN+rVV10": {"on_each_member's_sign": {"agree": 5, "disagree": 0}, "on_each_pair's_order": {"agree": 9, "disagree": 0, "too_close_to_tell": 1}, "mean_difference": -0.112, "mean_absolute_difference_as_percent_of_the_mean_size": 15.8, "mean_absolute_difference_in_changes_between_members_as_percent_of_their_mean_size": 10.8}}}, {"quantity": "energy per atom over the bulk metal, in eV", "methods_and_checks": ["Slab DFT in our DFT code, on the lowest flat and heaped clusters that a search with learned potentials and DFT found. Each semilocal method relaxed those, and any hybrid's or VASP's values are single points. A positive binding is a gain. One that breaks or much stretches a bond of the slab counts as reacted, and is used only where no other was found, or where most clusters react. A cluster is heaped if an atom sits on top of others, or stands over 1.2 Å above one and clearly further from the slab, so an upright one counts. Any other is called flat, and can be tilted, puckered or even three-dimensional. Either may be a saddle. This method missed our own marks against measurements. In r²SCAN+rVV10, dimers' binding on metals had a median error of 47% (0.09 eV; always guessing the measured median gives 34%), too strong in 6 of 14, with the right sign in 10 of 11 changes over 0.1 eV. Lone atoms' binding, nearly all on metals, had a median error of 26% (0.53 eV; always guessing the measured median gives 15%), too strong in 21 of 26, with the right sign in 48 of 62 changes over 0.1 eV. Whether the flat cluster of six is the lower gave the observed wetting in 50 of 59 pairs, and wrongly said 'wets' in 9 and 'does not wet' in 0, while guessing that metals alone are wetted gets 50. No nitride, silica or passivated face was among these. The search can miss a form's lowest cluster, and the slab, its mesh or a sheet's cell can be too small. A search of twice the effort from another seed, on 25 random pairs whose surface mostly stays intact, ended over 0.1 eV lower for 8 of 129 structures and as much higher for 1 (by at most 1.2 eV, or 11% of that one's binding against free atoms). It found 6 forms that the first hadn't, and missed 3. With a denser mesh (and a metal one layer thicker) or a wider sheet, the binding per atom of 12 clusters of four against free atoms moved by at most 0.09 eV (2%). Heaped less flat moved by at most 0.11 eV (10% of its mean size), but for one case whose new search missed the lowest heap, by 2.0 eV."], "members": [{"member": "2 atoms", "note": "A reacted structure lies 0.6 eV lower in r²SCAN+rVV10. Its own record lists doubts.", "r²SCAN+rVV10": 2.46, "PBEsol": 2.62, "rev-vdW-DF2": 2.35}, {"member": "3 atoms", "note": "Its flat form's atoms differ in height by 1.1 Å, so that form isn't a level layer. A reacted structure lies 1.8 eV lower in r²SCAN+rVV10. Its own record lists doubts.", "r²SCAN+rVV10": 2.11, "PBEsol": 2.22, "rev-vdW-DF2": 2.0}, {"member": "4 atoms", "note": "Its flat form's atoms differ in height by 1.1 Å, so that form isn't a level layer. A reacted structure lies 1.9 eV lower in r²SCAN+rVV10. Its own record lists doubts.", "r²SCAN+rVV10": 1.82, "PBEsol": 1.93, "rev-vdW-DF2": 1.72}, {"member": "5 atoms", "note": "A reacted structure lies 1.8 eV lower in r²SCAN+rVV10. Its own record lists doubts.", "r²SCAN+rVV10": 1.8, "PBEsol": 1.9, "rev-vdW-DF2": 1.69}, {"member": "6 atoms", "note": "Its flat form's atoms differ in height by 1.2 Å, so that form isn't a level layer. A reacted structure lies 1.4 eV lower in r²SCAN+rVV10. Its own record lists doubts.", "r²SCAN+rVV10": 1.78, "PBEsol": 1.84, "rev-vdW-DF2": 1.66}], "agreement": {"margin": 0.04, "all methods": {"on_each_member's_sign": {"agree": 5, "disagree": 0}, "on_each_pair's_order": {"agree": 7, "disagree": 0, "too_close_to_tell": 3}}, "PBEsol against r²SCAN+rVV10": {"on_each_member's_sign": {"agree": 5, "disagree": 0}, "on_each_pair's_order": {"agree": 7, "disagree": 0, "too_close_to_tell": 3}, "mean_difference": 0.108, "mean_absolute_difference_as_percent_of_the_mean_size": 5.4, "mean_absolute_difference_in_changes_between_members_as_percent_of_their_mean_size": 12.6}, "rev-vdW-DF2 against r²SCAN+rVV10": {"on_each_member's_sign": {"agree": 5, "disagree": 0}, "on_each_pair's_order": {"agree": 7, "disagree": 0, "too_close_to_tell": 3}, "mean_difference": -0.11, "mean_absolute_difference_as_percent_of_the_mean_size": 5.5, "mean_absolute_difference_in_changes_between_members_as_percent_of_their_mean_size": 2.4}}}]}